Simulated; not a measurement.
{"formula": "FrI2F", "space_group": "P4/mmm", "property": "band gap", "method": {"name": "HSE06, without phonons or spin–orbit coupling, but for the values that name the coupling", "program": "dft", "known_error": "In our tests on 150 semiconductors to which it gave 1 to 4 eV, HSE06 missed the measured gap by 0.3 eV on average, and was up to about 1 eV too narrow in ionic ones."}, "notes": ["The change that spin–orbit coupling makes to the gap is from HSE06 made self-consistent with it.", "In our tests on 16 gaps under 4 eV, HSE06 with the coupling was 0.2 eV narrower than measured on average, and it can be 1 eV narrower in an ionic crystal.", "The remaining notes are on the crystal's structure and ground state.", "Nearly all the compounds of Fr from which the hull is built are copies of like elements' compounds, so a missing competing phase is likelier than usual."], "structure": {"cell": {"a": 4.408, "c": 7.94}, "sites": [["Fr", "1a", 0, 0, 0], ["I", "2h", 0.5, 0.5, 0.3273], ["F", "1c", 0.5, 0.5, 0]], "relaxed_in": "r²SCAN+rVV10", "starting_structure": "a guess, made by putting other elements into another crystal's structure, with its cell estimated from like compounds, by learned potentials and a fit to DFT's volumes"}, "values": {"band_gap_eV": 2.16, "gap_type": "indirect", "valence_top_at": "R", "conduction_bottom_at": "Z", "least_direct_gap_eV": 2.26, "least_direct_gap_at": "Z", "band_gap_with_spin_orbit_eV": 1.91, "gap_type_with_spin_orbit": "direct, or nearly so", "least_direct_gap_with_spin_orbit_eV": 1.91}, "ground_state": {"method": "r²SCAN+rVV10", "program": "dft", "energy_above_hull_meV_per_atom": 22, "band_gap_eV": 1.44, "band_gap_with_spin_orbit_eV": 1.23, "magnetic_order": "none"}, "run_times": {"this_property": ["HSE06 single point with band energies, 2 runs (4 atoms, 108 k-points): 8 s (bands at 4 k-points) and 13 s (bands at 1 k-point) on 16 vCPUs (Intel Xeon).", "HSE06 single point (4 atoms, 32 k-points): 6 s on 16 vCPUs (Intel Xeon).", "HSE06+SOC single point (4 atoms, 32 k-points): 1.9 min on 16 vCPUs (Intel Xeon).", "Together these used 38 vCPU-minutes."]}}